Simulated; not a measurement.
{"formula": "Rb2Ge4O7", "space_group": "P-3m1", "property": "effective masses", "method": {"name": "r²SCAN without spin–orbit coupling or phonons, as the bare bands' conductivity masses, averaged over each edge's carriers at 300 K", "program": "The DFT code and BoltzTraP2 26.3.1", "known_error": "We have no test on bands as narrow as its holes', whose masses depend strongly on the functional, and whose real carriers often hop as small polarons, while in our tests the electrons' masses of 12 semiconductors were 8% off HSE06's."}, "notes": ["A carrier's mass is the harmonic mean over directions.", "The distance to the next band is the least at one k-point, among the states within 0.1 eV of the edge.", "Coordinates of k are in the reciprocal axes of the conventional cell.", "The remaining notes are on the crystal's structure and ground state.", "The gap in r²SCAN is typically 20 to 30% too narrow, by our tests."], "values": {"electron_mass_mₑ": 0.84, "electron_masses_by_direction_mₑ": {"in the ab plane": 0.72, "along c": 1.2}, "electron_density_of_states_mass_mₑ": 1.5, "effective_density_of_conduction_states_at_300_K_per_cm3": 4.6e+19, "conduction_bottom_at": "K", "distance_to_the_next_conduction_band_eV": 0.56, "hole_mass_mₑ": 3.5, "hole_masses_by_direction_mₑ": {"in the ab plane": 4.3, "along c": 2.6}, "hole_density_of_states_mass_mₑ": 9.1, "effective_density_of_valence_states_at_300_K_per_cm3": 6.9e+20, "valence_top_at": "near k = (0.22, 0.06, 0)", "distance_to_the_next_valence_band_eV": 0.31}, "structure": {"cell": {"a": 5.576, "c": 8.304}, "sites": [["Rb", "2d", "1/3", "2/3", 0.4057], ["Ge", "2c", 0, 0, 0.2085], ["Ge", "2d", "1/3", "2/3", 0.8518], ["O", "1a", 0, 0, 0], ["O", "6i", 0.1708, 0.8292, 0.7196]], "relaxed_in": "r²SCAN", "starting_structure": "a guess, made by putting other elements into another crystal's structure, and relaxing or resizing it with learned potentials"}, "ground_state": {"method": "r²SCAN", "program": "dft", "energy_above_hull_meV_per_atom": 0, "magnetic_order": "none"}, "run_times": {"this_property": ["r²SCAN single point with band energies, 2 runs (13 atoms, 48 k-points): 7 s (bands at 1 k-point) and 13 s (bands at 38 k-points) on 4 vCPUs (AMD EPYC).", "r²SCAN single point with band energies, 4 runs (13 atoms, 48 k-points): from 6 s (bands at 208 k-points) to 13 s (bands at 320 k-points) on 16 vCPUs (AMD EPYC), summing to 37 s.", "BoltzTraP2, band interpolation and Boltzmann transport (13 atoms, 4 bands, 437 irreducible k-points): 9 s on 4 vCPUs (AMD EPYC).", "Together these used 12 vCPU-minutes."]}}